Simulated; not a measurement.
{"material": "P6₃/mmc Hf(10-10) on Fd-3m Lu₂Ti₂O₇(100)", "family": "metals on semiconductors and insulators", "design": {"substrate": "Lu2Ti2O7", "film": "Hf", "fit": 1}, "method": "One abrupt interface between two stoichiometric slabs in vacuum, at 0 K, with the film strained to the substrate. Indices are on the axes of each space group's standard setting. Each crystal was relaxed beforehand in r²SCAN+rVV10 in VASP. The learned potential PET-MAD ranked its faces and endings, and with D3 chose the arrangement, and but for magnetic metals and some other magnets set the film's thinning and inner displacements and each slab's far face, which DFT holds as they are. r²SCAN+rVV10 in our DFT code (PAW, 480 eV, dipole correction) relaxed up to 6 Å on each side of the interface, and the same atoms of each slab alone, for up to three pairs of endings. The values are those of the pair with the highest work of separation less the cost of its two cuts, which is the potential's less what the bare slabs gain in DFT. Band edges are those of the unstrained bulk crystals in HSE06, plus any spin–orbit shift from r²SCAN in VASP, lined up by the atoms' potentials in each slab's middle, and followed to the interface along any field there.", "check_against_measurements": {"summary": "The barriers were compared with published measurements on 249 pairs, whatever face was measured and with a pair's two barriers related by its measured gap, and were 0.45 eV off for electrons and 0.53 for holes (root mean square), with the largest misses on wide gaps. Their differences between two substrates under one metal beat predicting none, though for electrons only narrowly without the gaps of over 5 eV, but those between two metals on one substrate didn't: they were 0.44 eV off against 0.38, though 70% of those measured at 0.2 eV or more had the right sign. The works were compared with those of 62 pairs, mostly from liquid drops on ceramics or glass and then raised by 28% (the median by which the solid metals' calculated surface energies exceed their liquids' measured surface tensions), and were 0.76 J/m² too high on average, most of all on nitrides, SiC and diamond, and their differences were worse than predicting none (1.04 against 0.54 J/m²). The dipole is unchecked. Where two metals' barriers were calculated to differ by 0.65 eV or more, the measured difference was typically a third of that, so a ranking of metals is the calculation's, and may not hold in real contacts. The 25 electron barriers that were calculated at 0.6 eV or less, with 1.5 eV or more for holes, were 0.5 eV too low on average. About a fifth of the library was added after this comparison: most of its magnets, ordered alloys and semimetals, every crystal of over 24 atoms, and those with Pr, Nd or a noble gas. Eleven electron barriers with those metals, seven of them Cr's, were then 0.77 eV off, or 0.43 without Cr on BN, which was 2.2 eV too low. Three more were stopped unfinished.", "properties": {"electron barrier": {"bar": "missed, with an error in a change of substrate of 0.63 eV, against a bar of 0.40 and 1.31 for predicting no change", "least_change_taken_as_resolved": "0.65 eV"}, "hole barrier": {"bar": "missed, with an error in a change of substrate of 0.80 eV, against a bar of 0.40 and 1.71 for predicting no change", "least_change_taken_as_resolved": "0.8 eV"}}, "failed": {"a barrier's change between two metals on one substrate": "an error of 0.44 eV, against a bar of 0.40 and 0.38 for predicting no change", "work of separation": "an error in a change of 1.04 J/m², against a bar of 0.45 and 0.54 for predicting no change"}}, "known_limit": "Against measurements of liquid metals on crystals with a gap, this method's works of separation did worse than predicting no change. They are those of ideal, clean faces, and can be many times the measured ones, above all on diamond, SiC and nitrides. Where our DFT code holds a lanthanide's 4f shell in the core, it uses pslibrary's PAW files with an added f projector. That projector was set by agreement with VASP, so a repeat in VASP isn't wholly independent.", "warnings": ["The 4f electrons of Lu are held in the core, as for a trivalent atom, by pslibrary's PAW files with an added f projector that was set by agreement with VASP.", "Nothing tests how far the two crystals would react in time, or whether this interface could be grown. Other faces, endings or oxygen contents can give very different values."], "caution": "Some of these results are doubtful; see the notes after them.", "substrate": {"formula": "Lu2Ti2O7", "space_group": "Fd-3m", "lattice_lengths_A": [9.937, 9.937, 9.937], "face": "(100)", "cells_in_the_ending": 1, "outer_planes_before_relaxing": "O₂, LuTi at 1.2 Å, O at 2.1 Å, O₃ at 2.5 Å (the cut goes through a plane of O₅, and leaves it partly filled, with O₂)", "on_the_relaxed_bare_face": "each element's outermost atom lies at a depth of 0.0 Å for O, 0.9 Å for Ti and 1.0 Å for Lu", "hse06_gap_eV": 4.27, "r2scan_rvv10_gap_without_spin_orbit_coupling_eV": 3.05, "spin_orbit_coupling_included": true, "bare_ionisation_energy_eV": 9.18, "bare_electron_affinity_eV": 4.91}, "film": {"formula": "Hf", "space_group": "P6_3/mmc", "lattice_lengths_A": [3.183, 3.183, 5.022], "face": "(10-10)", "cells_in_the_ending": 1, "outer_planes_before_relaxing": "Hf, Hf at 0.9 Å, Hf at 2.8 Å", "note": "The lattice lengths are the unstrained crystal's, and the bare levels the strained film's.", "bare_work_function_eV": 4.02}, "fit": "6 cells of Hf(10-10) on 2 of Lu₂Ti₂O₇(100), with [0001] along [001], in 98.7 Å² and 236 atoms; the film is strained by +4.1% and −1.1% in the plane and −1.1% along its normal", "values": {"electron_barrier_eV": 0.39, "hole_barrier_eV": 3.88, "work_of_separation_J_per_m2": 2.52, "shortest_distance_across_A": 2.05, "interface_dipole_eV": -1.28}, "standard_errors": {"work_of_separation_J_per_m2": 0.08, "electron_barrier_eV": 0.21, "hole_barrier_eV": 0.21, "interface_dipole_eV": 0.82, "shortest_distance_across_A": 0.01}, "definitions": {"electron_barrier_eV": "The substrate's conduction edge less the Fermi level.", "hole_barrier_eV": "The Fermi level less the substrate's valence edge.", "work_of_separation_J_per_m2": "The energy to part the interface into two relaxed slabs, with the film still strained.", "shortest_distance_across_A": "The shortest distance between an atom of the substrate and one of the film.", "interface_dipole_eV": "How far joining raises the film's levels against the substrate's, from where a common vacuum level puts them.", "standard_errors": "Rough allowances for tied endings, a field in a slab, charge in r²SCAN's bands or a semimetal's gap on the k-mesh. They aren't statistical, and leave out the method's own error."}, "search": ["the learned potential PET-MAD, with D3's dispersion, relaxed 30 placings of 2 pairs of endings, and has a work of separation of 2.69 J/m² for this one", "Lu₂Ti₂O₇ ends, before relaxing and in one cell of its face, in O₂, LuTi at 1.2 Å, O at 2.1 Å, O₃ at 2.5 Å (the cut goes through a plane of O₅, and leaves it partly filled, with O₂)", "Hf ends, before relaxing and in one cell of its face, in Hf, Hf at 0.9 Å, Hf at 2.8 Å"], "other_endings": ["in the same DFT with Lu₂Ti₂O₇ ending in O, LuTi at 1.2 Å, O at 2.1 Å, O₄ at 2.5 Å (the cut goes through a plane of O₅, and leaves it partly filled, with O), which ranks 0.04 J/m² behind: electron barrier 0.49 eV, hole barrier 3.78 eV, dipole +0.30 eV and work of separation 2.37 J/m², with a bare ionisation energy of 7.50 eV for Lu₂Ti₂O₇ and Hf–O nearest across (its joined cell's furthest atom, of O, moved 1.99 Å; less sure, for charge in r²SCAN's own bands, a rearranged joined cell, a rearranged bare slab, the start of a reaction or of mixing and an unsettled relaxation)", "another pair of endings ties with the first, in this ranking or in the potential's alone, so its values could have come first"], "bonding": "shortest distance across 2.05 Å (Hf–O, the film's atom first); contacts within 1.17 times their covalent radii and 0.7 Å of both atoms' shortest: Hf–O 14.2 per nm² at 2.05–2.59 Å, Hf–Ti 1.0 per nm² at 2.99 Å", "structure": {"cell_A": [[7.027, 7.027, 0.0], [-7.027, 7.027, 0.0], [0.0, 0.0, 48.0]], "symbols": "O O Lu Ti O O O O O Lu Lu Ti Ti O O O O O O O Lu Lu Ti Ti O O O O O O O Lu Lu Ti Ti O O O O O O O Lu Lu Ti Ti O O O O O O O Lu Lu Ti Ti O O O O O O O Lu Lu Ti Ti O O O O O O O Lu Lu Ti Ti O O O O O Lu Ti O O O O Lu Ti O O O O O Lu Lu Ti Ti O O O O O O O Lu Lu Ti Ti O O O O O O O Lu Lu Ti Ti O O O O O O O Lu Lu Ti Ti O O O O O O O Lu Lu Ti Ti O O O O O O O Lu Lu Ti Ti O O O O O O O Lu Lu Ti Ti O O O O O Lu Ti O O Hf Hf Hf Hf Hf Hf Hf Hf Hf Hf Hf Hf Hf Hf Hf Hf Hf Hf Hf Hf Hf Hf Hf Hf Hf Hf Hf Hf Hf Hf Hf Hf Hf Hf Hf Hf Hf Hf Hf Hf Hf Hf Hf Hf Hf Hf Hf Hf Hf Hf Hf Hf Hf Hf Hf Hf Hf Hf Hf Hf", "substrate_atoms": 176, "positions_from_the_learned_potential_A": [[-2.28, 8.96, 6.83], [4.76, 5.1, 6.84], [-1.82, 7.03, 7.77], [-2.33, 10.54, 7.72], [3.22, 3.51, 8.92], [-3.37, 7.03, 9.13], [-1.39, 11.81, 9.12], [-1.39, 9.26, 9.11], [6.99, 7.02, 9.46], [-3.45, 8.81, 10.26], [3.58, 5.25, 10.26], [-0.2, 5.31, 10.34], [-0.2, 1.71, 10.34], [0.05, 3.51, 11.14], [-3.48, 10.54, 11.6], [1.54, 5.57, 11.32], [-1.5, 8.48, 11.56], [-5.49, 8.48, 11.32], [5.52, 5.58, 11.56], [-3.5, 7.03, 12.1], [1.74, 3.51, 12.71], [-1.77, 10.54, 12.81], [-1.75, 7.03, 12.9], [-5.23, 7.02, 12.67], [0.0, 0.0, 13.61], [0.0, 3.51, 14.01], [-4.98, 8.49, 14.01], [4.98, 5.56, 14.01], [2.05, 5.56, 14.01], [-2.05, 8.49, 14.01], [3.51, 3.51, 14.42], [0.0, 5.27, 15.26], [0.0, 1.76, 15.26], [-3.51, 8.78, 15.26], [3.51, 5.27, 15.26], [-3.51, 7.03, 16.09], [0.0, 0.0, 16.5], [-2.05, 9.07, 16.5], [2.05, 4.98, 16.5], [-2.05, 12.01, 16.5], [-4.98, 9.07, 16.5], [-0.0, 3.51, 16.91], [-1.76, 7.03, 17.74], [-5.27, 7.03, 17.74], [1.76, 3.51, 17.74], [-1.76, 10.54, 17.74], [3.51, 3.51, 18.57], [-3.51, 7.03, 18.98], [-1.47, 12.01, 18.98], [1.47, 2.05, 18.98], [-1.47, 9.07, 18.98], [1.47, 4.98, 18.98], [0.0, 14.05, 19.39], [-3.51, 8.78, 20.23], [3.51, 5.27, 20.23], [0.0, 5.27, 20.23], [0.0, 1.76, 20.23], [-0.0, 3.51, 21.06], [3.51, 3.51, 21.47], [1.47, 5.56, 21.47], [-1.47, 8.49, 21.47], [-5.56, 8.49, 21.47], [5.56, 5.56, 21.47], [-3.51, 7.03, 21.88], [1.61, 3.52, 22.51], [-1.63, 10.53, 22.55], [-1.74, 7.03, 22.72], [-5.26, 7.04, 22.63], [0.02, 0.04, 23.49], [0.01, 3.57, 23.91], [-4.9, 8.77, 23.93], [4.96, 5.42, 24.03], [2.11, 5.32, 23.94], [-2.03, 8.7, 24.05], [-3.04, 10.61, 25.74], [0.03, 5.33, 25.13], [0.1, 1.7, 25.13], [-3.54, 8.9, 25.18], [3.45, 5.25, 25.19], [-3.4, 7.18, 25.85], [-6.73, 6.96, 26.35], [1.73, 5.09, 26.56], [1.9, 2.14, 26.58], [-0.53, 3.46, 26.56], [2.17, 7.09, 27.42], [1.01, 3.54, 27.51], [-2.65, 8.57, 28.57], [3.44, 5.51, 28.73], [4.75, 8.96, 6.83], [-2.27, 5.1, 6.84], [5.2, 7.03, 7.77], [-2.33, 3.51, 7.72], [3.22, 10.54, 8.92], [3.66, 7.03, 9.13], [-1.39, 4.78, 9.12], [-1.39, 2.24, 9.11], [-0.03, 7.02, 9.46], [3.58, 8.81, 10.26], [-3.45, 5.25, 10.26], [-0.2, 12.34, 10.34], [-0.2, 8.73, 10.34], [0.05, 10.54, 11.14], [-3.48, 3.51, 11.6], [-5.49, 5.57, 11.32], [5.52, 8.48, 11.56], [1.54, 8.48, 11.32], [-1.5, 5.58, 11.56], [3.53, 7.03, 12.1], [1.74, 10.54, 12.71], [-1.77, 3.51, 12.81], [5.28, 7.03, 12.9], [1.79, 7.02, 12.67], [-0.0, 7.03, 13.61], [-0.0, 10.54, 14.01], [2.05, 8.49, 14.01], [-2.05, 5.56, 14.01], [-4.98, 5.56, 14.01], [4.98, 8.49, 14.01], [3.51, 10.54, 14.42], [-0.0, 12.3, 15.26], [-0.0, 8.78, 15.26], [3.51, 8.78, 15.26], [-3.51, 5.27, 15.26], [3.51, 7.03, 16.09], [-0.0, 7.03, 16.5], [4.98, 9.07, 16.5], [2.05, 12.01, 16.5], [-2.05, 4.98, 16.5], [2.05, 9.07, 16.5], [-0.0, 10.54, 16.91], [5.27, 7.03, 17.74], [1.76, 7.03, 17.74], [1.76, 10.54, 17.74], [-1.76, 3.51, 17.74], [3.51, 10.54, 18.57], [3.51, 7.03, 18.98], [-1.47, 4.98, 18.98], [1.47, 9.07, 18.98], [-1.47, 2.05, 18.98], [1.47, 12.01, 18.98], [-0.0, 7.03, 19.39], [3.51, 8.78, 20.23], [-3.51, 5.27, 20.23], [-0.0, 12.3, 20.23], [-0.0, 8.78, 20.23], [-0.0, 10.54, 21.06], [3.51, 10.54, 21.47], [1.47, 12.59, 21.47], [5.56, 8.49, 21.47], [1.47, 8.49, 21.47], [-1.47, 5.56, 21.47], [3.51, 7.03, 21.88], [1.74, 10.55, 22.63], [-1.77, 3.52, 22.75], [5.28, 7.04, 22.69], [1.75, 7.01, 22.61], [0.03, 7.02, 23.63], [0.04, 10.55, 23.85], [2.02, 8.51, 23.9], [-1.99, 5.57, 24.18], [-5.06, 5.58, 24.07], [5.09, 8.54, 24.12], [-3.5, 3.53, 24.36], [-0.09, 12.35, 25.09], [0.08, 8.83, 25.16], [3.41, 8.74, 25.01], [-3.62, 5.29, 25.14], [3.7, 6.98, 25.9], [-0.05, 7.36, 26.84], [-4.38, 4.93, 26.81], [2.12, 9.06, 26.4], [-0.05, 10.62, 26.47], [-4.88, 7.12, 27.38], [1.4, 10.47, 27.61], [3.2, 9.95, 28.65], [0.89, 12.11, 28.77], [-0.1, 11.13, 41.17], [-3.04, 10.55, 40.34], [-1.28, 12.3, 38.54], [2.82, 4.69, 37.67], [-0.11, 11.13, 35.8], [-3.04, 10.54, 34.95], [-1.24, 12.35, 32.96], [2.97, 4.53, 32.27], [-0.15, 10.94, 30.28], [-3.07, 10.52, 29.24], [-3.62, 7.62, 41.17], [-6.55, 7.03, 40.34], [-4.79, 8.79, 38.54], [-0.7, 1.17, 37.67], [-3.62, 7.62, 35.8], [-6.55, 7.03, 34.95], [-4.83, 8.76, 33.14], [-0.81, 1.27, 32.23], [-3.54, 7.62, 30.33], [-6.61, 6.87, 29.86], [2.24, 8.79, 41.17], [-0.69, 8.2, 40.34], [1.06, 9.96, 38.54], [-1.87, 9.37, 37.67], [2.24, 8.79, 35.8], [-0.69, 8.2, 34.95], [1.05, 10.0, 33.05], [-1.9, 9.38, 32.28], [2.12, 8.82, 30.22], [-0.67, 7.98, 28.76], [-1.28, 5.28, 41.17], [-4.21, 4.69, 40.34], [-2.45, 6.44, 38.54], [-5.38, 5.86, 37.67], [-1.28, 5.27, 35.8], [-4.21, 4.69, 34.95], [-2.45, 6.42, 33.11], [-5.33, 5.88, 32.31], [-1.29, 5.24, 30.48], [-4.12, 4.77, 29.69], [4.58, 6.45, 41.17], [1.65, 5.86, 40.34], [3.41, 7.62, 38.54], [0.47, 7.03, 37.67], [4.58, 6.44, 35.8], [1.65, 5.86, 34.95], [3.28, 7.56, 33.01], [0.27, 7.23, 32.11], [4.47, 6.56, 30.24], [1.65, 5.66, 29.98], [1.07, 2.93, 41.17], [-1.87, 2.35, 40.34], [-0.11, 4.1, 38.54], [-3.04, 3.52, 37.67], [1.06, 2.93, 35.8], [-1.86, 2.35, 34.95], [-0.04, 4.2, 33.04], [-2.98, 3.46, 32.27], [1.15, 2.81, 30.42], [-1.89, 2.47, 29.33]], "relaxed_positions_A": [[-2.28, 8.96, 6.83], [4.76, 5.1, 6.84], [-1.82, 7.03, 7.77], [-2.33, 10.54, 7.72], [3.22, 3.51, 8.92], [-3.37, 7.03, 9.13], [-1.39, 11.81, 9.12], [-1.39, 9.26, 9.11], [6.99, 7.02, 9.46], [-3.45, 8.81, 10.26], [3.58, 5.25, 10.26], [-0.2, 5.31, 10.34], [-0.2, 1.71, 10.34], [0.05, 3.51, 11.14], [-3.48, 10.54, 11.6], [1.54, 5.57, 11.32], [-1.5, 8.48, 11.56], [-5.49, 8.48, 11.32], [5.52, 5.58, 11.56], [-3.5, 7.03, 12.1], [1.74, 3.51, 12.71], [-1.77, 10.54, 12.81], [-1.75, 7.03, 12.9], [-5.23, 7.02, 12.67], [0.0, 0.0, 13.61], [0.0, 3.51, 14.01], [-4.98, 8.49, 14.01], [4.98, 5.56, 14.01], [2.05, 5.56, 14.01], [-2.05, 8.49, 14.01], [3.51, 3.51, 14.42], [0.0, 5.27, 15.26], [0.0, 1.76, 15.26], [-3.51, 8.78, 15.26], [3.51, 5.27, 15.26], [-3.51, 7.03, 16.09], [0.0, 0.0, 16.5], [-2.05, 9.07, 16.5], [2.05, 4.98, 16.5], [-2.05, 12.01, 16.5], [-4.98, 9.07, 16.5], [0.0, 3.51, 16.91], [-1.76, 7.03, 17.74], [-5.27, 7.03, 17.74], [1.76, 3.51, 17.74], [-1.76, 10.54, 17.74], [3.51, 3.51, 18.57], [-3.51, 7.03, 18.98], [-1.47, 12.01, 18.98], [1.47, 2.05, 18.98], [-1.47, 9.07, 18.98], [1.47, 4.98, 18.98], [0.0, 14.05, 19.39], [-3.51, 8.78, 20.23], [3.51, 5.27, 20.23], [0.0, 5.27, 20.23], [0.0, 1.76, 20.23], [0.0, 3.51, 21.06], [3.51, 3.51, 21.47], [1.47, 5.56, 21.47], [-1.47, 8.49, 21.47], [-5.56, 8.49, 21.47], [5.56, 5.56, 21.47], [-3.51, 7.03, 21.88], [1.6, 3.54, 22.47], [-1.61, 10.58, 22.53], [-1.69, 7.02, 22.7], [-5.28, 7.03, 22.63], [0.04, 0.03, 23.53], [0.01, 3.54, 23.87], [-4.89, 8.81, 23.88], [5.0, 5.39, 24.03], [2.06, 5.24, 23.92], [-1.99, 8.78, 24.0], [-3.06, 10.65, 25.69], [0.02, 5.28, 25.1], [0.14, 1.7, 25.09], [-3.52, 8.93, 25.09], [3.43, 5.29, 25.15], [-3.37, 7.18, 25.7], [-6.64, 6.96, 26.4], [1.7, 5.08, 26.52], [1.92, 2.18, 26.47], [-0.52, 3.44, 26.47], [2.14, 7.04, 27.4], [0.99, 3.51, 27.46], [-2.75, 8.56, 28.42], [3.34, 5.47, 28.67], [4.75, 8.96, 6.83], [-2.27, 5.1, 6.84], [5.2, 7.03, 7.77], [-2.33, 3.51, 7.72], [3.22, 10.54, 8.92], [3.66, 7.03, 9.13], [-1.39, 4.78, 9.12], [-1.39, 2.24, 9.11], [-0.03, 7.02, 9.46], [3.58, 8.81, 10.26], [-3.45, 5.25, 10.26], [-0.2, 12.34, 10.34], [-0.2, 8.73, 10.34], [0.05, 10.54, 11.14], [-3.48, 3.51, 11.6], [-5.49, 5.57, 11.32], [5.52, 8.48, 11.56], [1.54, 8.48, 11.32], [-1.5, 5.58, 11.56], [3.53, 7.03, 12.1], [1.74, 10.54, 12.71], [-1.77, 3.51, 12.81], [5.28, 7.03, 12.9], [1.79, 7.02, 12.67], [0.0, 7.03, 13.61], [0.0, 10.54, 14.01], [2.05, 8.49, 14.01], [-2.05, 5.56, 14.01], [-4.98, 5.56, 14.01], [4.98, 8.49, 14.01], [3.51, 10.54, 14.42], [0.0, 12.3, 15.26], [0.0, 8.78, 15.26], [3.51, 8.78, 15.26], [-3.51, 5.27, 15.26], [3.51, 7.03, 16.09], [0.0, 7.03, 16.5], [4.98, 9.07, 16.5], [2.05, 12.01, 16.5], [-2.05, 4.98, 16.5], [2.05, 9.07, 16.5], [0.0, 10.54, 16.91], [5.27, 7.03, 17.74], [1.76, 7.03, 17.74], [1.76, 10.54, 17.74], [-1.76, 3.51, 17.74], [3.51, 10.54, 18.57], [3.51, 7.03, 18.98], [-1.47, 4.98, 18.98], [1.47, 9.07, 18.98], [-1.47, 2.05, 18.98], [1.47, 12.01, 18.98], [0.0, 7.03, 19.39], [3.51, 8.78, 20.23], [-3.51, 5.27, 20.23], [0.0, 12.3, 20.23], [0.0, 8.78, 20.23], [0.0, 10.54, 21.06], [3.51, 10.54, 21.47], [1.47, 12.59, 21.47], [5.56, 8.49, 21.47], [1.47, 8.49, 21.47], [-1.47, 5.56, 21.47], [3.51, 7.03, 21.88], [1.73, 10.51, 22.62], [-1.79, 3.49, 22.77], [5.17, 7.06, 22.79], [1.83, 7.02, 22.76], [0.02, 6.98, 23.69], [0.04, 10.61, 23.81], [1.88, 8.65, 23.86], [-1.98, 5.48, 24.15], [-5.04, 5.57, 24.1], [5.14, 8.59, 24.13], [-3.53, 3.48, 24.31], [-0.06, 12.36, 25.08], [0.07, 8.85, 25.09], [3.4, 8.57, 24.93], [-3.59, 5.19, 25.13], [3.73, 6.94, 25.99], [-0.1, 7.36, 26.77], [-4.29, 4.94, 26.88], [2.09, 8.96, 26.34], [-0.02, 10.61, 26.41], [-4.73, 7.23, 27.28], [1.43, 10.39, 27.51], [3.12, 9.91, 28.65], [0.87, 11.97, 28.68], [-0.14, 11.07, 41.08], [-3.07, 10.49, 40.25], [-1.31, 12.24, 38.45], [2.78, 4.63, 37.58], [-0.14, 11.07, 35.71], [-3.07, 10.49, 34.86], [-1.27, 12.26, 32.93], [2.95, 4.46, 32.18], [-0.21, 10.95, 30.21], [-3.13, 10.5, 29.19], [-3.65, 7.56, 41.08], [-6.58, 6.98, 40.25], [-4.83, 8.73, 38.45], [-0.73, 1.12, 37.58], [-3.65, 7.56, 35.71], [-6.58, 6.97, 34.86], [-4.85, 8.7, 33.04], [-0.8, 1.15, 32.15], [-3.63, 7.62, 30.23], [-6.68, 6.84, 29.47], [2.2, 8.73, 41.08], [-0.73, 8.15, 40.25], [1.03, 9.9, 38.45], [-1.9, 9.31, 37.58], [2.2, 8.73, 35.71], [-0.73, 8.15, 34.86], [1.02, 9.96, 32.97], [-1.9, 9.31, 32.14], [2.07, 8.8, 30.17], [-0.8, 7.89, 28.62], [-1.31, 5.22, 41.08], [-4.24, 4.63, 40.25], [-2.48, 6.39, 38.45], [-5.42, 5.8, 37.58], [-1.31, 5.22, 35.71], [-4.24, 4.63, 34.86], [-2.52, 6.37, 33.01], [-5.4, 5.85, 32.16], [-1.37, 5.31, 30.37], [-4.13, 4.85, 29.47], [4.55, 6.39, 41.08], [1.61, 5.8, 40.25], [3.37, 7.56, 38.45], [0.44, 6.97, 37.58], [4.54, 6.39, 35.71], [1.61, 5.8, 34.86], [3.29, 7.52, 32.91], [0.27, 7.16, 32.13], [4.44, 6.48, 30.14], [1.58, 5.58, 29.95], [1.03, 2.88, 41.08], [-1.9, 2.29, 40.25], [-0.14, 4.05, 38.45], [-3.07, 3.46, 37.58], [1.03, 2.88, 35.71], [-1.9, 2.29, 34.86], [-0.09, 4.14, 32.88], [-3.02, 3.43, 32.19], [1.1, 2.73, 30.34], [-1.97, 2.42, 29.33]], "largest_force_eV_per_A": 0.599}, "notes_on_the_results": {"warnings": ["Lu₂Ti₂O₇'s bare levels, and so the dipole, are those of its partly filled plane, and may be far from a real surface's. So may the line-up, where the crystals hardly bond.", "The Fermi level has reached r²SCAN's own conduction band, whose carriers hold it back, so the barriers are less sure. The edges are read just behind the relaxed atoms.", "The joined cell has rearranged, moving an atom of O in Lu₂Ti₂O₇ by 2.9 Å, and another search could end elsewhere.", "The crystals have begun to react or mix, and the values include that. These atoms have lost at least half of their shortest bonds to their own crystal, and are bonded to the other: 2 O of Lu₂Ti₂O₇ (from Ti to Hf).", "Alone, the slab of Lu₂Ti₂O₇ has rearranged, moving an atom of O by 1.3 Å. Its bare levels are that slab's, and the work is measured against it.", "Relaxation hadn't settled in the joined cell (0.60 eV/Å)."]}, "run_times": ["structure search with the learned potential PET-MAD and D3 (236 atoms): 798 s on 16 vCPUs (Intel Xeon).", "r²SCAN+rVV10 potentials and edges of a bulk crystal in our DFT code (22 atoms): 30 s on 16 vCPUs (AMD EPYC).", "HSE06 band edges of a bulk crystal in our DFT code (22 atoms): 35 s on 60 vCPUs (AMD EPYC).", "r²SCAN+rVV10 relaxation of a slab in our DFT code, 8 runs (176 to 236 atoms): 2,101 to 33,622 s each on 16 vCPUs (Intel Xeon).", "r²SCAN+rVV10 single point of a slab in our DFT code, 2 runs (236 atoms): 5,858 to 12,502 s each on 60 vCPUs (Intel Xeon).", "r²SCAN+rVV10 single point of a slab in our DFT code, 2 runs (176 atoms): 2,353 to 2,817 s each on 16 vCPUs (Intel Xeon).", "r²SCAN+rVV10 relaxation of a slab in our DFT code (60 atoms): 131 s on 16 vCPUs (Intel Xeon).", "r²SCAN+rVV10 single point of a slab in our DFT code (60 atoms): 211 s on 16 vCPUs (Intel Xeon)."]}